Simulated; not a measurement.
{"series": "Wet etching by HF with H₃O⁺, with 3 further water molecules: Si–OSiH₃, with F or CH₃ on the centre", "what_changes": "the number of CH₃ groups on the centre", "about": "These values are gathered from the members' own records, and the series may have further members that aren't given here. A pair of members is compared in the methods that have both. The methods disagree on it if two put it in opposite orders, each by more than any stated margin, and it's otherwise too close to tell if one is within that margin. Signs are counted likewise. A percentage is null where the mean size is within the margin. Agreement between methods doesn't show that they're right.", "quantities": [{"quantity": "the free-energy barrier at 25 °C, in kJ/mol, as the largest rise from the separate reactants, their complex or an intermediate", "methods_and_checks": ["Each cluster is a free molecule, whose name gives the bond that breaks after a dash, or as atoms 1 and 2 of its SMILES, and one step's rate isn't a film's etch rate. The functionals' values are def2-TZVPD single points by PySCF 2.15.1, in SMD water unless another continuum is named, on B3LYP-D4's structures, which a learned potential proposed, and with B3LYP-D4's vibrations. Any CCSD(T) is Psi4 1.11's DLPNO, with MP2's correction to the basis limit and ωB97M-V's solvation. The separate reactants are the cluster alone, and the etchant with its waters, each at 1 mol/L but for water, which is pure. Every method's barrier is along the path whose top is the lowest found by ωB97M-V, though it may start from a minimum beside that path, and every method's highest free energy is on that same path, which needn't be the lowest by the other methods. These calculations missed their check against measurements. ωB97M-V's barriers are 13 kJ/mol (17%) off on average for molecules in water, and order 49 of 53 clearly different pairs rightly, but its differences are about as far off as the measured ones are large. Against films' etch rates it's 27 kJ/mol (30%) off for Si, Ge and their compounds, and 44 (54%) too low for metals' oxides. It orders only 24 of 35 clear pairs of films rightly, and wrongly makes nitride faster than silica in dilute HF, and Ge slower than Si in H₂O₂.", "The etchant's parts start together, and the cost of bringing them together from a dilute bath is left out."], "members": [{"member": "SiF₃–OSiH₃", "note": "Associative. Its zero leaves out the coming together of HF and H₃O⁺ from a dilute bath, whose free energy is +21 kJ/mol by ωB97M-V at 1 mol/L, from three waters round each. Its record lists a doubt.", "ωB97M-V": 42.4, "PBE0-D3(BJ)": 54.6, "r²SCAN-D4": 45.7, "LC-ωPBE-D3(BJ)": 55.2, "CCSD(T)": 46.7, "ωB97M-V in C-PCM": 54.1}, {"member": "Si(CH₃)F₂–OSiH₃", "note": "Associative. Its zero leaves out the coming together of HF and H₃O⁺ from a dilute bath, whose free energy is +21 kJ/mol by ωB97M-V at 1 mol/L, from three waters round each.", "ωB97M-V": 63.3, "PBE0-D3(BJ)": 70.6, "r²SCAN-D4": 63.9, "LC-ωPBE-D3(BJ)": 69.7, "ωB97M-V in C-PCM": 84.2}, {"member": "Si(CH₃)₂F–OSiH₃", "note": "Direct. Its zero leaves out the coming together of HF and H₃O⁺ from a dilute bath, whose free energy is +21 kJ/mol by ωB97M-V at 1 mol/L, from three waters round each. Its record lists a doubt.", "ωB97M-V": 87.5, "PBE0-D3(BJ)": 92.4, "r²SCAN-D4": 87.3, "LC-ωPBE-D3(BJ)": 93.1, "ωB97M-V in C-PCM": 100.4}, {"member": "Si(CH₃)₃–OSiH₃", "note": "Direct. Its zero leaves out the coming together of HF and H₃O⁺ from a dilute bath, whose free energy is +21 kJ/mol by ωB97M-V at 1 mol/L, from three waters round each.", "ωB97M-V": 79.5, "PBE0-D3(BJ)": 86.4, "r²SCAN-D4": 85.5, "LC-ωPBE-D3(BJ)": 83.8, "CCSD(T)": 87.6, "ωB97M-V in C-PCM": 80.7}], "agreement": {"margin": 4.0, "all methods": {"on_each_member's_sign": {"agree": 4, "disagree": 0}, "on_each_pair's_order": {"agree": 4, "disagree": 0, "too_close_to_tell": 2}}, "PBE0-D3(BJ) against ωB97M-V": {"on_each_member's_sign": {"agree": 4, "disagree": 0}, "on_each_pair's_order": {"agree": 6, "disagree": 0}, "mean_difference": 7.83, "mean_absolute_difference_as_percent_of_the_mean_size": 11.5, "mean_absolute_difference_in_changes_between_members_as_percent_of_their_mean_size": 14.7}, "r²SCAN-D4 against ωB97M-V": {"on_each_member's_sign": {"agree": 4, "disagree": 0}, "on_each_pair's_order": {"agree": 5, "disagree": 0, "too_close_to_tell": 1}, "mean_difference": 2.43, "mean_absolute_difference_as_percent_of_the_mean_size": 3.7, "mean_absolute_difference_in_changes_between_members_as_percent_of_their_mean_size": 14.1}, "LC-ωPBE-D3(BJ) against ωB97M-V": {"on_each_member's_sign": {"agree": 4, "disagree": 0}, "on_each_pair's_order": {"agree": 6, "disagree": 0}, "mean_difference": 7.28, "mean_absolute_difference_as_percent_of_the_mean_size": 10.7, "mean_absolute_difference_in_changes_between_members_as_percent_of_their_mean_size": 17.4}, "ωB97M-V in C-PCM against ωB97M-V": {"on_each_member's_sign": {"agree": 4, "disagree": 0}, "on_each_pair's_order": {"agree": 5, "disagree": 0, "too_close_to_tell": 1}, "mean_difference": 11.7, "mean_absolute_difference_as_percent_of_the_mean_size": 17.1, "mean_absolute_difference_in_changes_between_members_as_percent_of_their_mean_size": 39.8}, "CCSD(T) against ωB97M-V": {"on_each_member's_sign": {"agree": 2, "disagree": 0}, "on_each_pair's_order": {"agree": 1, "disagree": 0}, "mean_difference": 6.2, "mean_absolute_difference_as_percent_of_the_mean_size": 10.2, "mean_absolute_difference_in_changes_between_members_as_percent_of_their_mean_size": 10.2}}}, {"quantity": "the path's highest free energy above the separate reactants at 25 °C, in kJ/mol", "methods_and_checks": ["Each cluster is a free molecule, whose name gives the bond that breaks after a dash, or as atoms 1 and 2 of its SMILES, and one step's rate isn't a film's etch rate. The functionals' values are def2-TZVPD single points by PySCF 2.15.1, in SMD water unless another continuum is named, on B3LYP-D4's structures, which a learned potential proposed, and with B3LYP-D4's vibrations. Any CCSD(T) is Psi4 1.11's DLPNO, with MP2's correction to the basis limit and ωB97M-V's solvation. The separate reactants are the cluster alone, and the etchant with its waters, each at 1 mol/L but for water, which is pure. Every method's barrier is along the path whose top is the lowest found by ωB97M-V, though it may start from a minimum beside that path, and every method's highest free energy is on that same path, which needn't be the lowest by the other methods. These calculations missed their check against measurements. ωB97M-V's barriers are 13 kJ/mol (17%) off on average for molecules in water, and order 49 of 53 clearly different pairs rightly, but its differences are about as far off as the measured ones are large. Against films' etch rates it's 27 kJ/mol (30%) off for Si, Ge and their compounds, and 44 (54%) too low for metals' oxides. It orders only 24 of 35 clear pairs of films rightly, and wrongly makes nitride faster than silica in dilute HF, and Ge slower than Si in H₂O₂.", "The etchant's parts start together, and the cost of bringing them together from a dilute bath is left out."], "members": [{"member": "SiF₃–OSiH₃", "ωB97M-V": 42.4, "PBE0-D3(BJ)": 54.6, "r²SCAN-D4": 45.7, "LC-ωPBE-D3(BJ)": 55.2, "CCSD(T)": 46.7, "ωB97M-V in C-PCM": 54.1}, {"member": "Si(CH₃)F₂–OSiH₃", "ωB97M-V": 63.3, "PBE0-D3(BJ)": 70.6, "r²SCAN-D4": 63.9, "LC-ωPBE-D3(BJ)": 69.7, "ωB97M-V in C-PCM": 84.2}, {"member": "Si(CH₃)₂F–OSiH₃", "ωB97M-V": 87.5, "PBE0-D3(BJ)": 92.4, "r²SCAN-D4": 87.3, "LC-ωPBE-D3(BJ)": 93.1, "ωB97M-V in C-PCM": 100.4}, {"member": "Si(CH₃)₃–OSiH₃", "ωB97M-V": 79.5, "PBE0-D3(BJ)": 86.4, "r²SCAN-D4": 85.5, "LC-ωPBE-D3(BJ)": 83.8, "CCSD(T)": 87.6, "ωB97M-V in C-PCM": 80.7}], "agreement": {"margin": 4.0, "all methods": {"on_each_member's_sign": {"agree": 4, "disagree": 0}, "on_each_pair's_order": {"agree": 4, "disagree": 0, "too_close_to_tell": 2}}, "PBE0-D3(BJ) against ωB97M-V": {"on_each_member's_sign": {"agree": 4, "disagree": 0}, "on_each_pair's_order": {"agree": 6, "disagree": 0}, "mean_difference": 7.83, "mean_absolute_difference_as_percent_of_the_mean_size": 11.5, "mean_absolute_difference_in_changes_between_members_as_percent_of_their_mean_size": 14.7}, "r²SCAN-D4 against ωB97M-V": {"on_each_member's_sign": {"agree": 4, "disagree": 0}, "on_each_pair's_order": {"agree": 5, "disagree": 0, "too_close_to_tell": 1}, "mean_difference": 2.43, "mean_absolute_difference_as_percent_of_the_mean_size": 3.7, "mean_absolute_difference_in_changes_between_members_as_percent_of_their_mean_size": 14.1}, "LC-ωPBE-D3(BJ) against ωB97M-V": {"on_each_member's_sign": {"agree": 4, "disagree": 0}, "on_each_pair's_order": {"agree": 6, "disagree": 0}, "mean_difference": 7.28, "mean_absolute_difference_as_percent_of_the_mean_size": 10.7, "mean_absolute_difference_in_changes_between_members_as_percent_of_their_mean_size": 17.4}, "ωB97M-V in C-PCM against ωB97M-V": {"on_each_member's_sign": {"agree": 4, "disagree": 0}, "on_each_pair's_order": {"agree": 5, "disagree": 0, "too_close_to_tell": 1}, "mean_difference": 11.7, "mean_absolute_difference_as_percent_of_the_mean_size": 17.1, "mean_absolute_difference_in_changes_between_members_as_percent_of_their_mean_size": 39.8}, "CCSD(T) against ωB97M-V": {"on_each_member's_sign": {"agree": 2, "disagree": 0}, "on_each_pair's_order": {"agree": 1, "disagree": 0}, "mean_difference": 6.2, "mean_absolute_difference_as_percent_of_the_mean_size": 10.2, "mean_absolute_difference_in_changes_between_members_as_percent_of_their_mean_size": 10.2}}}]}